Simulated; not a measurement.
{"series": "Adsorption of compounds of C on amorphous Al₂O₃ with 7.2 F per nm²", "what_changes": "the ligands", "about": "These values are gathered from the members' own records, and the series may have further members that aren't given here. A pair of members is compared in the methods that have both. The methods disagree on it if two put it in opposite orders, each by more than any stated margin, and it's otherwise too close to tell if one is within that margin. Signs are counted likewise. A percentage is null where the mean size is within the margin. Agreement between methods doesn't show that they're right.", "quantities": [{"quantity": "adsorption energy, in eV", "methods_and_checks": ["Plane-wave PAW DFT, with one adsorbate in a periodic slab's cell. A learned potential proposed the poses, r²SCAN+rVV10 relaxed the best, and the other functionals took its lowest structure, which they relaxed again on metals and left as it was elsewhere, so another form may be lower in them. Each value is for the lowest structure found in which the adsorbate stays whole, counted from the clean slab and the free adsorbate, and is negative for binding. A member that reacted in every start, or in effect in its lowest structure, is missing. Reactions weren't searched for and no barrier was calculated, so a member with no remark on a lower product may be only metastable too. Members can also differ in their cell, as each one's coverage shows, and unlike surfaces in their slab's thickness and in how fully they're ended."], "members": [{"member": "CH4", "note": "0.9 per nm²; no bond to the surface; counted from a metastable form of the clean slab; its class is unchecked against measurements", "r²SCAN+rVV10": -0.28, "rev-vdW-DF2": -0.22, "RPBE-D3": -0.23, "HSE06-D3": -0.28, "ωB97M-V": -0.29}, {"member": "CHF3", "note": "0.9 per nm²; F bonded to the surface's Al at 2.02 Å; counted from a metastable form of the clean slab; its class is unchecked against measurements", "r²SCAN+rVV10": -0.76, "rev-vdW-DF2": -0.61, "RPBE-D3": -0.51, "HSE06-D3": -0.61, "ωB97M-V": -0.73}, {"member": "CF4", "note": "0.9 per nm²; F partly bonded to the surface's Al at 2.22 Å; counted from a metastable form of the clean slab; its class is unchecked against measurements", "r²SCAN+rVV10": -0.42, "rev-vdW-DF2": -0.27, "RPBE-D3": -0.17, "HSE06-D3": -0.27, "ωB97M-V": -0.39}], "agreement": {"margin": 0.05, "all methods": {"on_each_member's_sign": {"agree": 3, "disagree": 0}, "on_each_pair's_order": {"agree": 2, "disagree": 1}}, "rev-vdW-DF2 against r²SCAN+rVV10": {"on_each_member's_sign": {"agree": 3, "disagree": 0}, "on_each_pair's_order": {"agree": 2, "disagree": 0, "too_close_to_tell": 1}, "mean_difference": 0.12, "mean_absolute_difference_as_percent_of_the_mean_size": 24.7, "mean_absolute_difference_in_changes_between_members_as_percent_of_their_mean_size": 18.8}, "RPBE-D3 against r²SCAN+rVV10": {"on_each_member's_sign": {"agree": 3, "disagree": 0}, "on_each_pair's_order": {"agree": 2, "disagree": 1}, "mean_difference": 0.183, "mean_absolute_difference_as_percent_of_the_mean_size": 37.7, "mean_absolute_difference_in_changes_between_members_as_percent_of_their_mean_size": 41.7}, "HSE06-D3 against r²SCAN+rVV10": {"on_each_member's_sign": {"agree": 3, "disagree": 0}, "on_each_pair's_order": {"agree": 2, "disagree": 0, "too_close_to_tell": 1}, "mean_difference": 0.1, "mean_absolute_difference_as_percent_of_the_mean_size": 20.5, "mean_absolute_difference_in_changes_between_members_as_percent_of_their_mean_size": 31.3}, "ωB97M-V against r²SCAN+rVV10": {"on_each_member's_sign": {"agree": 3, "disagree": 0}, "on_each_pair's_order": {"agree": 3, "disagree": 0}, "mean_difference": 0.0167, "mean_absolute_difference_as_percent_of_the_mean_size": 4.8, "mean_absolute_difference_in_changes_between_members_as_percent_of_their_mean_size": 8.3}}}]}